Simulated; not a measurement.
{"property": "how strain changes a point defect's energies", "host": "polar orthorhombic HfO2", "formula": "HfO2", "defect": "Sc on a site of Hf", "symbol": "Sc_Hf", "method": "Plane-wave PAW DFT, in a supercell of 144 sites with one k-point away from Γ, Gaussian smearing of 0.01 eV and no symmetry, at 0 K and without vibrations, dispersion or spin–orbit coupling. Each charge starts from its own lowest site, structure and spin, which a search of many sites, rebonded shapes and random moves had found in r²SCAN and HSE06, without strain and with an older build. HSE06 relaxed the atoms to 0.005 eV/Å without strain, and to 0.01 at each strain of the series. DD-r²SCAN and r²SCAN each moved the atoms again, without strain. Each method has its own lattice and elastic constants, and its cutoff's middle is 510 eV in HSE06, 570 eV in DD-r²SCAN and 570 eV in r²SCAN. DD-r²SCAN is a dielectric-dependent global hybrid on r²SCAN, whose 21.2% of exact exchange is the inverse of r²SCAN's optical permittivity. Each relaxed cell was searched for lower electronic states. A strained one starts from the unstrained structure and magnetic order, so another form may come lower under strain. Dipoles come from the stress less the perfect supercell's, averaged over the defect's own symmetry. Charged formation energies have Kumagai and Oba's correction, with r²SCAN's static permittivity and its slope in the strain. Their dipoles take the band edge's own slope, in place of the program's estimated offset.", "known_error": "Against measurements, and as a share of their mean size, HSE06 missed the volumes of 12 dopants in Si, Ge, GaAs and diamond by 20% on average, the pressure shifts of 16 levels in Si, Ge, GaAs and InP by 19%, and the traceless dipoles of 6 defects in Si and diamond by 26%, with every clear sign right. Most of those levels' shifts are largely the band's own. No other host was checked, and so no oxide or nitride.", "definitions": "Strain and stress are positive in tension. The conventional cell's a lies along x and its b in the plane of x and y, and tensors are listed as xx, yy, zz, yz, xz and xy. The elastic dipole is minus the formation energy's slope in the strain, with the atoms' chemical potentials fixed. The relaxation volume is that energy's slope in the pressure, where 1 Å³ is 6.24 meV/GPa. It's the crystal's change of volume at a fixed number of sites. An atom's listed neighbours are only its nearest, and may leave out bonds that are over about a tenth longer. A charged defect's values depend on where its electrons go, and have the Fermi level tied to the valence band's top unless they name the conduction band. Where a strain splits either edge, dipoles and slopes take its mean, while the series takes the highest valence state and the lowest conduction one. Under biaxial strain the crystal is a film on the named plane with a free face, and under uniaxial stress a bar along the named direction with free sides, both by linear elasticity. The values hold only for the printed form and its copies under the host's symmetry. Any form on an unlike site or along an unlike bond wasn't strained, though it can lie close in energy and have slopes of the other sign.", "notes": ["By the search it can also take the charge 0 and +1, at which it wasn't strained."], "host_crystal": {"space_group": "Pca2_1", "a_b_c_Å": {"HSE06": [5.245, 5.034, 5.061], "DD-r²SCAN": [5.226, 5.017, 5.043], "r²SCAN": [5.246, 5.03, 5.059]}, "volume_per_atom_Å3": {"HSE06": 11.14, "DD-r²SCAN": 11.02, "r²SCAN": 11.12}, "bulk_modulus_GPa": {"HSE06": 222, "DD-r²SCAN": 235, "r²SCAN": 223}, "elastic_constants_in_HSE06_GPa": {"C11": 384, "C12": 146, "C13": 108, "C22": 425, "C23": 134, "C33": 416, "C44": 100, "C55": 93, "C66": 137}, "band_gap_eV": {"HSE06": 6.09, "DD-r²SCAN": 6.9, "r²SCAN": 4.94}, "gap_under_pressure_meV_per_GPa": {"HSE06": 8.8, "DD-r²SCAN": 11.3, "r²SCAN": 11.1}, "dipole_to_add_per_unit_charge_for_the_conduction_band_in_HSE06_eV": [-0.1, 2.9, 3.4, 0.0, 0.0, 0.0]}, "states": [{"charge": -1, "net_spin_μB": 0, "structure_in_HSE06": {"point_group_within_0.1_Å": "1", "in_words": "One Sc has 7 O at 2.06 to 2.34 Å, and lies on a site of Hf, which in the perfect crystal has 7 neighbours at a mean 2.15 Å.", "nearest_atoms_Å": ["Sc 0.00 0.00 0.00", "O -0.90 -1.69 -0.76", "O -1.42 1.01 1.24", "O 0.54 -0.99 1.83", "O 1.75 -1.00 -0.78", "O 1.07 1.41 -1.31", "O 1.23 1.40 1.25", "O -1.62 1.05 -1.33"]}, "Bader_charges_and_volumes_in_HSE06": "Sc +2.19 e and 8.3 Å³; the perfect host's Hf +2.78 e and 9.7 Å³; the perfect host's O -1.39 e and 11.9 Å³", "elastic_dipole_eV": {"HSE06": [-0.9, 2.7, 2.2, 0.0, 0.4, -0.5], "DD-r²SCAN": [-0.7, 2.9, 2.4, 0.0, 0.4, -0.4], "r²SCAN": [-0.7, 2.7, 2.4, 0.0, 0.4, -0.4]}, "relaxation_volume_Å3": {"HSE06": 0.8, "DD-r²SCAN": 1.0, "r²SCAN": 1.0}, "relaxation_volume_with_the_Fermi_level_at_the_conduction_band_Å3": {"HSE06": -0.6, "DD-r²SCAN": -0.8, "r²SCAN": -0.8}, "slopes_of_the_formation_energy": {"meV_per_%_of_biaxial_strain": {"(0 0 1)": {"HSE06": -5, "DD-r²SCAN": -8, "r²SCAN": -5}}, "meV_per_%_of_strain_under_uniaxial_stress": {"[1 0 0]": {"HSE06": 21, "DD-r²SCAN": 20, "r²SCAN": 20}}}}], "agreement_of_the_methods": "Each of the defect's volumes and slopes has 3 methods. Of the 3 that aren't close to zero, they agree on every sign, and their range is a median 17% of the largest size. With r²SCAN in a supercell of 312 sites with its own shape and k-point, the relaxation volume of the charge -1 is 1.0 Å³ against 1.0, which differs by 0% of the host's volume per atom. Its dipole's components change by up to 0.0 eV and its principal values by 0.0, of at most 2.7.", "series_in_HSE06": {"hydrostatic_pressure": {"volume_change_%": [-1.5, 0.0, 1.5], "pressure_GPa": [3.48, 0.0, -3.15], "band_gap_eV": [6.121, 6.085, 6.062], "charge_-1": {"change_in_formation_energy_meV": [19, 0, -17], "mean_distance_from_Sc_to_its_6_nearest_O_Å": [2.148, 2.157, 2.165]}}, "biaxial_strain_on_(0 0 1)": {"strain_%": [-2.0, -1.0, 0.0, 1.0, 2.0], "stress_GPa": [-10.51, -5.04, 0.0, 4.52, 8.34], "volume_change_per_unit_strain": 1.42, "band_gap_eV": [6.093, 6.098, 6.085, 6.081, 6.102], "rise_of_the_valence_top_beyond_its_mean_slope_meV": [17, -2, 0, -3, -18], "charge_-1": {"change_in_formation_energy_meV": [-24, 3, 0, -7, -13], "mean_distance_from_Sc_to_its_6_nearest_O_Å": [2.142, 2.149, 2.157, 2.163, 2.166]}}, "uniaxial_stress_along_[1 0 0]": {"strain_%": [-1.0, 0.0, 1.0], "stress_GPa": [-3.36, 0.0, 3.11], "volume_change_per_unit_strain": 0.54, "band_gap_eV": [6.071, 6.085, 6.102], "charge_-1": {"change_in_formation_energy_meV": [-22, 0, 20], "mean_distance_from_Sc_to_its_6_nearest_O_Å": [2.156, 2.157, 2.157]}}}, "run_times": ["HSE06 relaxation and search for lower states of the perfect supercell, in the DFT code (144 atoms): 43 s on one H200.", "HSE06 relaxation and search for lower states, in the DFT code (144 atoms): 48 s on one H200.", "HSE06 relaxations and searches for lower states under strain of the perfect supercell, in the DFT code, 3 runs (144 atoms): 71 to 142 s each on one H200.", "HSE06 relaxations and searches for lower states under strain, in the DFT code (144 atoms): 287 s on one H200.", "DD-r²SCAN relaxation and search for lower states of the perfect supercell, in the DFT code (144 atoms): 57 s on one H100.", "DD-r²SCAN relaxation and search for lower states, in the DFT code (144 atoms): 70 s on one H200.", "r²SCAN relaxation and search for lower states of the perfect supercell, in the DFT code (144 atoms): 171 s on 16 vCPUs (AMD EPYC).", "r²SCAN relaxation and search for lower states, in the DFT code (144 atoms): 179 s on 16 vCPUs (AMD EPYC).", "r²SCAN relaxation and search for lower states of the perfect supercell, in the DFT code (312 atoms): 673 s on 32 vCPUs (AMD EPYC).", "r²SCAN relaxation and search for lower states, in the DFT code (312 atoms): 440 s on 32 vCPUs (AMD EPYC)."]}